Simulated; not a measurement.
{"material": "Fm-3m K₂SiF₆(110) on Pbam Bi₂Al₄O₉(010)", "family": "junctions of semiconductors and insulators", "design": {"substrate": "Bi2Al4O9", "film": "K2SiF6", "fit": 1}, "method": "One abrupt interface between two stoichiometric slabs in vacuum, at 0 K, with the film strained to the substrate. Indices are on the axes of each space group's standard setting. Each crystal was relaxed beforehand in r²SCAN+rVV10 in VASP. The learned potential PET-MAD ranked its faces and endings, and with D3 chose the arrangement, and but for magnetic metals and some other magnets set the film's thinning and inner displacements and each slab's far face, which DFT holds as they are. r²SCAN+rVV10 in our DFT code (PAW, 480 eV, dipole correction) relaxed up to 6 Å on each side of the interface, and the same atoms of each slab alone, for up to three pairs of endings. The values are those of the pair with the highest work of separation less the cost of its two cuts, which is the potential's less what the bare slabs gain in DFT. Band edges are those of the unstrained bulk crystals in HSE06, plus any spin–orbit shift from r²SCAN in VASP, lined up by the atoms' potentials in each slab's middle, and followed to the interface along any field there.", "check_against_measurements": {"summary": "The valence offsets were compared with published measurements on 103 pairs, whatever face was measured, and the conduction offsets on 40, many of them derived from measured gaps. They were 0.91 and 0.93 eV off (root mean square). Half of the valence offsets were within 0.38 eV, but 19 missed by over 1 eV, and the worst by 3.9 eV. Sorted afterwards, those with a face that is said to be made neutral by a partly filled plane, or with a warning of a field, did no better than predicting no change, and those with a gap of over 6 eV were about 1.2 eV off. The work and the dipole are unchecked. About a fifth of the library was added after this comparison: most of its magnets, ordered alloys and semimetals, every crystal of over 24 atoms, and those with Pr, Nd or a noble gas.", "properties": {"valence offset": {"bar": "missed, with a mean error in a change of 0.92 eV, against a bar of 0.35 and 1.76 for predicting no change", "least_change_taken_as_resolved": "0.95 eV"}, "conduction offset": {"bar": "missed, with a mean error in a change of 0.70 eV, against a bar of 0.35 and 1.42 for predicting no change", "least_change_taken_as_resolved": "0.95 eV"}}}, "known_limit": "Our DFT code often warns that a k-mesh, which is shifted off Γ, lacks the crystal's symmetry. For 107 bulk crystals with that warning, the HSE06 gaps were within 0.1 eV of VASP's. Its effect on the slabs is untested.", "warnings": ["Only those faces of Bi₂Al₄O₉ that have small cells were tried, so it may have one of lower energy.", "Nothing tests how far the two crystals would react in time, or whether this interface could be grown. Other faces, endings or oxygen contents can give very different values."], "caution": "Some of these results are doubtful; see the notes after them.", "substrate": {"formula": "Bi2Al4O9", "space_group": "Pbam", "lattice_lengths_A": [7.695, 8.102, 5.677], "face": "(010)", "cells_in_the_ending": 1, "outer_planes_before_relaxing": "Bi, O₂ at 0.3 Å, Al at 1.4 Å, O₂ at 2.1 Å", "on_the_relaxed_bare_face": "each element's outermost atom lies at a depth of 0.0 Å for Bi, 0.3 Å for O and 1.5 Å for Al", "hse06_gap_eV": 3.86, "r2scan_rvv10_gap_without_spin_orbit_coupling_eV": 3.17, "spin_orbit_coupling_included": true, "bare_ionisation_energy_eV": 6.43, "bare_electron_affinity_eV": 2.57}, "film": {"formula": "K2SiF6", "space_group": "Fm-3m", "lattice_lengths_A": [7.905, 7.905, 7.905], "face": "(110)", "cells_in_the_ending": 1, "outer_planes_before_relaxing": "F₂, K₂SiF₂ at 1.2 Å, F₂ at 2.4 Å, F₂ at 2.8 Å", "on_the_relaxed_bare_face": "each element's outermost atom lies at a depth of 0.0 Å for F, 1.1 Å for Si and 1.2 Å for K", "note": "The lattice lengths are the unstrained crystal's, and the bare levels the strained film's.", "hse06_gap_eV": 10.2, "r2scan_rvv10_gap_without_spin_orbit_coupling_eV": 8.76, "spin_orbit_coupling_included": false, "bare_ionisation_energy_eV": 10.41, "bare_electron_affinity_eV": 0.21}, "fit": "1 cell of K₂SiF₆(110) on 1 of Bi₂Al₄O₉(010), with [1-10] along [001], in 43.7 Å² and 138 atoms; the film is strained by +1.6% and −2.6% in the plane and +1.0% along its normal", "values": {"valence_offset_eV": -3.86, "conduction_offset_eV": 2.49, "work_of_separation_J_per_m2": 0.43, "shortest_distance_across_A": 2.55, "interface_dipole_eV": 0.12, "alignment": "straddling (type I), with the lower conduction edge in Bi₂Al₄O₉ and the higher valence edge in Bi₂Al₄O₉"}, "standard_errors": {}, "definitions": {"valence_offset_eV": "The film's valence edge less the substrate's.", "conduction_offset_eV": "The film's conduction edge less the substrate's.", "work_of_separation_J_per_m2": "The energy to part the interface into two relaxed slabs, with the film still strained.", "shortest_distance_across_A": "The shortest distance between an atom of the substrate and one of the film.", "interface_dipole_eV": "How far joining raises the film's levels against the substrate's, from where a common vacuum level puts them."}, "search": ["the learned potential PET-MAD, with D3's dispersion, relaxed 32 placings, and has a work of separation of 0.45 J/m² for this one", "Bi₂Al₄O₉ ends, before relaxing and in one cell of its face, in Bi, O₂ at 0.3 Å, Al at 1.4 Å, O₂ at 2.1 Å", "K₂SiF₆ ends, before relaxing and in one cell of its face, in F₂, K₂SiF₂ at 1.2 Å, F₂ at 2.4 Å, F₂ at 2.8 Å"], "other_endings": [], "bonding": "shortest distance across 2.55 Å (K–O, the film's atom first); contacts within 1.17 times their covalent radii and 0.7 Å of both atoms' shortest: K–O 2.3 per nm² at 2.55 Å", "structure": {"cell_A": [[5.677, 0.0, 0.0], [0.0, 7.695, 0.0], [0.0, 0.0, 56.0]], "symbols": "Bi O O Al O O Al Al O O O Al Bi O O O O Bi Al O O Al Al O O O Al Bi O O O O Bi Al O O Al Al O O O Al Bi O O O O Bi Al O O Al Al O O O Al Bi O O O O Bi Al O O Al Al O O O Al O O Bi F F K K Si F F F F F F K K Si F F F F F F K K Si F F F F F F K K Si F F F F F F K K Si F F F F F F K K Si F F F F F F K K Si F F F F", "substrate_atoms": 75, "positions_from_the_learned_potential_A": [[5.57, 1.95, 7.42], [1.67, 2.85, 7.67], [4.44, 3.17, 8.6], [2.82, 2.62, 8.96], [2.89, 0.83, 9.24], [0.07, 0.73, 9.18], [4.26, 7.64, 10.12], [1.49, 7.62, 10.11], [2.35, 3.44, 10.43], [0.03, 6.53, 10.57], [2.86, 6.43, 10.49], [2.77, 4.88, 11.33], [0.13, 2.69, 11.31], [1.45, 0.92, 11.66], [4.27, 0.93, 11.66], [4.23, 4.78, 12.35], [1.39, 4.86, 12.45], [5.62, 6.42, 12.71], [2.87, 1.15, 12.74], [2.83, 2.78, 13.37], [0.0, 2.75, 13.5], [1.48, 3.85, 14.05], [4.2, 3.85, 14.05], [2.84, 0.0, 14.05], [0.0, 4.95, 14.61], [2.84, 4.91, 14.76], [2.84, 6.55, 15.37], [0.0, 1.28, 15.39], [1.42, 2.87, 15.72], [4.26, 2.87, 15.72], [4.26, 6.72, 16.44], [1.42, 6.72, 16.44], [0.0, 5.13, 16.77], [2.84, 2.7, 16.79], [2.84, 1.06, 17.4], [0.0, 1.1, 17.55], [4.2, 0.0, 18.11], [1.48, 0.0, 18.11], [2.84, 3.85, 18.11], [0.0, 6.59, 18.66], [2.84, 6.64, 18.81], [2.84, 4.99, 19.42], [0.0, 2.56, 19.44], [1.42, 0.97, 19.78], [4.26, 0.97, 19.78], [4.26, 4.82, 20.49], [1.42, 4.82, 20.49], [0.0, 6.41, 20.82], [2.84, 1.14, 20.84], [2.84, 2.79, 21.45], [0.0, 2.75, 21.6], [1.48, 3.85, 22.16], [4.2, 3.85, 22.16], [2.84, 0.0, 22.16], [5.66, 4.94, 22.74], [2.84, 4.91, 22.85], [2.81, 6.55, 23.48], [0.06, 1.27, 23.52], [1.45, 2.91, 23.86], [4.28, 2.81, 23.75], [4.21, 6.78, 24.56], [1.41, 6.78, 24.57], [5.56, 5.03, 24.92], [2.91, 2.8, 24.88], [2.8, 1.27, 25.75], [5.63, 1.16, 25.67], [4.17, 0.08, 26.13], [1.38, 0.07, 26.12], [3.38, 4.25, 25.75], [5.57, 6.87, 26.99], [2.75, 6.87, 26.99], [2.81, 5.09, 27.17], [3.85, 4.9, 28.56], [1.21, 4.43, 27.44], [0.1, 5.59, 28.73], [4.49, 1.63, 48.57], [1.27, 1.63, 48.58], [2.88, 7.49, 47.36], [2.88, 3.46, 47.35], [0.04, 1.63, 47.44], [0.04, 3.32, 47.38], [0.04, 7.63, 47.39], [1.23, 1.63, 46.19], [4.53, 1.63, 46.19], [1.69, 5.48, 45.8], [4.07, 5.47, 45.8], [0.04, 3.53, 44.56], [0.04, 7.42, 44.56], [2.88, 5.48, 44.59], [2.88, 7.16, 44.59], [2.88, 3.79, 44.59], [4.08, 5.47, 43.4], [1.68, 5.48, 43.39], [4.52, 1.63, 42.9], [1.25, 1.63, 42.9], [2.88, 7.4, 41.7], [2.88, 3.55, 41.7], [0.04, 1.63, 41.7], [0.05, 3.3, 41.7], [0.05, 7.64, 41.7], [1.25, 1.63, 40.49], [4.52, 1.63, 40.49], [1.68, 5.47, 40.08], [4.09, 5.47, 40.08], [0.05, 3.55, 38.88], [0.04, 7.39, 38.88], [2.88, 5.47, 38.88], [2.88, 7.15, 38.88], [2.88, 3.8, 38.88], [4.09, 5.47, 37.67], [1.68, 5.47, 37.67], [4.52, 1.63, 37.26], [1.25, 1.63, 37.26], [2.88, 7.4, 36.06], [2.88, 3.55, 36.05], [0.04, 1.63, 36.05], [0.05, 3.3, 36.05], [0.05, 7.64, 36.06], [1.25, 1.63, 34.85], [4.52, 1.63, 34.85], [1.68, 5.49, 34.32], [4.08, 5.48, 34.34], [0.05, 3.53, 33.21], [0.04, 7.42, 33.24], [2.89, 5.46, 33.13], [2.89, 7.15, 33.11], [2.88, 3.78, 33.16], [4.09, 5.44, 31.93], [1.69, 5.45, 31.91], [4.52, 1.72, 31.56], [1.23, 1.64, 31.56], [2.9, 7.43, 30.36], [2.86, 3.37, 30.35], [0.03, 1.6, 30.33], [0.09, 3.3, 30.27], [5.65, 7.6, 30.55], [1.24, 1.44, 29.19], [4.5, 1.52, 29.19]], "relaxed_positions_A": [[5.57, 1.95, 7.42], [1.67, 2.85, 7.67], [4.44, 3.17, 8.6], [2.82, 2.62, 8.96], [2.89, 0.83, 9.24], [0.07, 0.73, 9.18], [4.26, 7.64, 10.12], [1.49, 7.62, 10.11], [2.35, 3.44, 10.43], [0.03, 6.53, 10.57], [2.86, 6.43, 10.49], [2.77, 4.88, 11.33], [0.13, 2.69, 11.31], [1.45, 0.92, 11.66], [4.27, 0.93, 11.66], [4.23, 4.78, 12.35], [1.39, 4.86, 12.45], [5.62, 6.42, 12.71], [2.87, 1.15, 12.74], [2.83, 2.78, 13.37], [0.0, 2.75, 13.5], [1.48, 3.85, 14.05], [4.2, 3.85, 14.05], [2.84, 0.0, 14.05], [0.0, 4.95, 14.61], [2.84, 4.91, 14.76], [2.84, 6.55, 15.37], [0.0, 1.28, 15.39], [1.42, 2.87, 15.72], [4.26, 2.87, 15.72], [4.26, 6.72, 16.44], [1.42, 6.72, 16.44], [0.0, 5.13, 16.77], [2.84, 2.7, 16.79], [2.84, 1.06, 17.4], [0.0, 1.1, 17.55], [4.2, 0.0, 18.11], [1.48, 0.0, 18.11], [2.84, 3.85, 18.11], [0.0, 6.59, 18.66], [2.84, 6.64, 18.81], [2.84, 4.99, 19.42], [0.0, 2.56, 19.44], [1.42, 0.97, 19.78], [4.26, 0.97, 19.78], [4.26, 4.82, 20.49], [1.42, 4.82, 20.49], [0.0, 6.41, 20.82], [2.84, 1.14, 20.84], [2.84, 2.79, 21.45], [0.0, 2.75, 21.6], [1.48, 3.85, 22.16], [4.2, 3.85, 22.16], [2.84, 0.0, 22.16], [5.66, 4.95, 22.75], [2.84, 4.91, 22.86], [2.81, 6.55, 23.48], [0.06, 1.28, 23.52], [1.44, 2.91, 23.87], [4.28, 2.81, 23.76], [4.21, 6.79, 24.57], [1.41, 6.78, 24.58], [5.56, 5.03, 24.91], [2.91, 2.81, 24.88], [2.8, 1.27, 25.76], [5.64, 1.17, 25.68], [4.17, 0.09, 26.13], [1.39, 0.07, 26.13], [3.38, 4.26, 25.76], [5.57, 6.87, 27.0], [2.75, 6.88, 27.01], [2.82, 5.09, 27.18], [3.86, 4.91, 28.57], [1.22, 4.42, 27.47], [0.11, 5.59, 28.73], [4.49, 1.64, 48.53], [1.27, 1.64, 48.53], [2.88, 7.51, 47.31], [2.88, 3.47, 47.3], [0.04, 1.64, 47.39], [0.04, 3.34, 47.34], [0.04, 7.64, 47.34], [1.23, 1.64, 46.15], [4.52, 1.64, 46.15], [1.69, 5.49, 45.75], [4.07, 5.49, 45.75], [0.04, 3.54, 44.52], [0.04, 7.44, 44.52], [2.88, 5.49, 44.54], [2.88, 7.18, 44.54], [2.88, 3.8, 44.54], [4.08, 5.49, 43.35], [1.68, 5.49, 43.35], [4.51, 1.64, 42.86], [1.25, 1.64, 42.85], [2.88, 7.42, 41.65], [2.88, 3.56, 41.65], [0.04, 1.64, 41.65], [0.04, 3.32, 41.65], [0.04, 7.66, 41.65], [1.25, 1.64, 40.45], [4.51, 1.64, 40.45], [1.68, 5.49, 40.03], [4.09, 5.49, 40.03], [0.04, 3.57, 38.83], [0.04, 7.41, 38.83], [2.88, 5.49, 38.83], [2.88, 7.17, 38.83], [2.88, 3.81, 38.83], [4.09, 5.49, 37.63], [1.67, 5.49, 37.62], [4.51, 1.64, 37.21], [1.25, 1.64, 37.21], [2.88, 7.42, 36.01], [2.88, 3.56, 36.01], [0.04, 1.64, 36.01], [0.04, 3.32, 36.01], [0.04, 7.66, 36.01], [1.25, 1.64, 34.8], [4.51, 1.64, 34.8], [1.68, 5.5, 34.33], [4.08, 5.48, 34.34], [0.05, 3.55, 33.16], [0.04, 7.42, 33.21], [2.89, 5.47, 33.13], [2.89, 7.16, 33.1], [2.87, 3.78, 33.17], [4.09, 5.44, 31.94], [1.69, 5.46, 31.92], [4.51, 1.74, 31.57], [1.22, 1.64, 31.57], [2.9, 7.39, 30.29], [2.85, 3.37, 30.33], [0.02, 1.6, 30.35], [0.1, 3.3, 30.28], [5.62, 7.61, 30.57], [1.23, 1.43, 29.2], [4.49, 1.53, 29.2]], "largest_force_eV_per_A": 0.049}, "notes_on_the_results": {"warnings": ["The joined cell has rearranged, moving an atom of O in Bi₂Al₄O₉ by 1.2 Å, and another search could end elsewhere."]}, "run_times": ["structure search with the learned potential PET-MAD and D3 (138 atoms): 355 s on 16 vCPUs (AMD EPYC).", "r²SCAN+rVV10 potentials and edges of a bulk crystal in our DFT code, 2 runs (9 to 30 atoms): 5 to 7 s each on 16 vCPUs (AMD EPYC).", "HSE06 band edges of a bulk crystal in our DFT code (30 atoms): 16 s on 60 vCPUs (AMD EPYC).", "HSE06 band edges of a bulk crystal in our DFT code (9 atoms): 10 s on 16 vCPUs (AMD EPYC).", "r²SCAN+rVV10 relaxation of a slab in our DFT code, 3 runs (63 to 138 atoms): 94 to 395 s each on 16 vCPUs (Intel Xeon).", "r²SCAN+rVV10 single point of a slab in our DFT code, 3 runs (63 to 138 atoms): 58 to 369 s each on 16 vCPUs (Intel Xeon)."]}